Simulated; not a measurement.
{"series": "Local modes of C_O–H_i(-1) across hosts", "what_changes": "the host", "about": "These values are gathered from the members' own records, and the series may have further members that aren't given here. A pair of members is compared in the methods that have both. The methods disagree on it if two put it in opposite orders, each by more than any stated margin, and it's otherwise too close to tell if one is within that margin. Signs are counted likewise. A percentage is null where the mean size is within the margin. Agreement between methods doesn't show that they're right.", "quantities": [{"quantity": "the harmonic wavenumber of the highest local vibrational mode of the defect's light atoms and their neighbours, in cm⁻¹", "methods_and_checks": ["Plane-wave PAW DFT in VASP, by finite displacements, in cells of 64 to 224 sites. Each method relaxes the defect itself, on one fixed lattice. A mode counts as local only outside the host's phonon bands, so a defect with none may still vibrate faster than one whose mode lies in a gap between them. Another method's value is for the mode that is highest in r²SCAN, though it may not be that method's own highest. It's r²SCAN's value times their ratio, which may be from a smaller cell or fewer k-points. A small v is a vacancy. For modes of H, r²SCAN passed a check against 43 measured lines, mostly stretches, in Si, Ge, III–V and II–VI compounds and oxides. Taking the anharmonic fundamental where one is given, it was 3.3% off on average and 12% at worst, and its changes between defects in one host were 15% off, with the right sign in all 61 that were over 3%. Ten of those stretches have only a harmonic value, which was 5% too high on average. With the same anharmonic shifts, HSE06 was about 4% off (mostly too high), PBEsol 6% (mostly too low) and RPBE 3%."], "members": [{"member": "Hf₀.₅Zr₀.₅O₂ in hafnia's polar orthorhombic form, with Hf and Zr in alternate (001) planes", "note": "In r²SCAN it lies 279% above the host's phonon bands. The light atom with the largest share is H (92%), which is nearest to C at 1.10 Å and Hf at 2.17 Å.", "r²SCAN": 2971.0, "HSE06": 2987.0, "PBEsol": 2801.0, "RPBE": 2890.0}, {"member": "bixbyite In₂O₃", "note": "In r²SCAN it lies 385% above the host's phonon bands. The light atom with the largest share is H (93%), which is nearest to C at 1.09 Å.", "r²SCAN": 3044.0, "HSE06": 3065.0, "PBEsol": 2916.0, "RPBE": 2999.0}, {"member": "monoclinic HfO₂", "note": "In r²SCAN it lies 256% above the host's phonon bands. The light atom with the largest share is H (92%), which is nearest to C at 1.11 Å and Hf at 2.17 Å.", "r²SCAN": 2922.0, "HSE06": 2942.0, "PBEsol": 2795.0, "RPBE": 2866.0}, {"member": "monoclinic ZrO₂", "note": "In r²SCAN it lies 269% above the host's phonon bands. The light atom with the largest share is H (92%), which is nearest to C at 1.10 Å and Zr at 2.22 Å. Its form may be metastable in r²SCAN.", "r²SCAN": 2979.0, "HSE06": 2993.0, "PBEsol": 2831.0, "RPBE": 2910.0}, {"member": "polar orthorhombic HfO₂", "note": "In r²SCAN it lies 279% above the host's phonon bands. The light atom with the largest share is H (92%), which is nearest to C at 1.10 Å and Hf at 2.17 Å.", "r²SCAN": 2983.0, "HSE06": 2999.0, "PBEsol": 2813.0, "RPBE": 2903.0}, {"member": "α-Al₂O₃", "note": "In r²SCAN it lies 266% above the host's phonon bands. The light atom with the largest share is H (93%), which is nearest to C at 1.08 Å and Al at 1.89 Å.", "r²SCAN": 3206.0, "HSE06": 3211.0, "PBEsol": 3084.0, "RPBE": 3136.0}, {"member": "α-quartz SiO₂", "note": "In r²SCAN it lies 160% above the host's phonon bands. The light atom with the largest share is H (93%), which is nearest to C at 1.08 Å.", "r²SCAN": 3188.0, "HSE06": 3218.0, "PBEsol": 3095.0, "RPBE": 3156.0}, {"member": "β-Ga₂O₃", "note": "In r²SCAN it lies 293% above the host's phonon bands. The light atom with the largest share is H (93%), which is nearest to C at 1.08 Å.", "r²SCAN": 3176.0, "HSE06": 3196.0, "PBEsol": 3069.0, "RPBE": 3158.0}], "agreement": {"margin": 10.0, "all methods": {"on_each_member's_sign": {"agree": 8, "disagree": 0}, "on_each_pair's_order": {"agree": 22, "disagree": 2, "too_close_to_tell": 4}}, "HSE06 against r²SCAN": {"on_each_member's_sign": {"agree": 8, "disagree": 0}, "on_each_pair's_order": {"agree": 25, "disagree": 0, "too_close_to_tell": 3}, "mean_difference": 17.8, "mean_absolute_difference_as_percent_of_the_mean_size": 0.6, "mean_absolute_difference_in_changes_between_members_as_percent_of_their_mean_size": 6.1}, "PBEsol against r²SCAN": {"on_each_member's_sign": {"agree": 8, "disagree": 0}, "on_each_pair's_order": {"agree": 24, "disagree": 1, "too_close_to_tell": 3}, "mean_difference": -133.0, "mean_absolute_difference_as_percent_of_the_mean_size": 4.4, "mean_absolute_difference_in_changes_between_members_as_percent_of_their_mean_size": 25.0}, "RPBE against r²SCAN": {"on_each_member's_sign": {"agree": 8, "disagree": 0}, "on_each_pair's_order": {"agree": 23, "disagree": 2, "too_close_to_tell": 3}, "mean_difference": -56.4, "mean_absolute_difference_as_percent_of_the_mean_size": 1.8, "mean_absolute_difference_in_changes_between_members_as_percent_of_their_mean_size": 20.6}}}]}